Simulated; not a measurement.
{"series": "A film of a polar (Pca2₁) fluorite-type crystal (111), 6 cation planes thick, at the polar bulk's lattice, between Ru(0001) electrodes, polarised upwards, with one O vacancy in the outermost layer at the top face", "what_changes": "the film", "about": "These values are gathered from the members' own records, and the series may have further members that aren't given here. A pair of members is compared in the methods that have both. The methods disagree on it if two put it in opposite orders, each by more than any stated margin, and it's otherwise too close to tell if one is within that margin. Signs are counted likewise. A percentage is null where the mean size is within the margin. Agreement between methods doesn't show that they're right.", "quantities": [{"quantity": "the energy to make the defect, in eV, against half of O₂", "methods_and_checks": ["Each is a shorted, periodic stack at 0 K, relaxed in r²SCAN+rVV10 in VASP from one domain, with interfaces that the learned potential PET-MAD proposed. The other methods are single points on that structure. The electrodes are strained onto the film, by amounts and in cells that can differ between members. An alloy is one ordered arrangement. A stack with an electrode of pure Fe, Co or Ni has collinear spin, and any other has no spin, even if it's magnetic. A defect can trade electrons with the electrodes, and a charged one is then a sheet of charge, which can cost more than a dilute one would. These energies have no measured values to be checked against. Faces of nearly the same energy can have very different barriers, and the search can miss a lower one. Between HfO₂, Hf₀.₅Zr₀.₅O₂ and ZrO₂ on one electrode, beyond the usual shift between those films, 30% of the barriers differed by over 0.25 eV (14% of their mean), and the worst by 2.5 eV, which can reverse the change on switching. So such a difference may come from the face that was found, and not from the film or electrode."], "members": [{"member": "HfO₂", "note": "There is one in 45 Å², and the emptied site is 15.3 Å above the bottom cation plane. Its cell has 45 Å², with an electrode strained by up to 2%. It has doubts on a distorted electrode.", "r²SCAN+rVV10": 4.19, "PBEsol": 3.83, "LDA": 4.27, "RPBE": 3.42}, {"member": "Hf₀.₅Zr₀.₅O₂", "note": "There is one in 45 Å², and the emptied site is 15.5 Å above the bottom cation plane. Its cell has 45 Å², with an electrode strained by up to 3%.", "r²SCAN+rVV10": 4.13, "PBEsol": 3.78, "LDA": 4.21, "RPBE": 3.32}, {"member": "ZrO₂", "note": "There is one in 46 Å², and the emptied site is 15.6 Å above the bottom cation plane. Its cell has 46 Å², with an electrode strained by up to 3%. It has doubts on a distorted electrode.", "r²SCAN+rVV10": 4.12, "PBEsol": 3.76, "LDA": 4.19, "RPBE": 3.32}], "agreement": {"margin": 0.05, "all methods": {"on_each_member's_sign": {"agree": 3, "disagree": 0}, "on_each_pair's_order": {"agree": 1, "disagree": 0, "too_close_to_tell": 2}}, "PBEsol against r²SCAN+rVV10": {"on_each_member's_sign": {"agree": 3, "disagree": 0}, "on_each_pair's_order": {"agree": 1, "disagree": 0, "too_close_to_tell": 2}, "mean_difference": -0.357, "mean_absolute_difference_as_percent_of_the_mean_size": 8.6, "mean_absolute_difference_in_changes_between_members_as_percent_of_their_mean_size": null}, "LDA against r²SCAN+rVV10": {"on_each_member's_sign": {"agree": 3, "disagree": 0}, "on_each_pair's_order": {"agree": 2, "disagree": 0, "too_close_to_tell": 1}, "mean_difference": 0.0767, "mean_absolute_difference_as_percent_of_the_mean_size": 1.8, "mean_absolute_difference_in_changes_between_members_as_percent_of_their_mean_size": null}, "RPBE against r²SCAN+rVV10": {"on_each_member's_sign": {"agree": 3, "disagree": 0}, "on_each_pair's_order": {"agree": 2, "disagree": 0, "too_close_to_tell": 1}, "mean_difference": -0.793, "mean_absolute_difference_as_percent_of_the_mean_size": 19.1, "mean_absolute_difference_in_changes_between_members_as_percent_of_their_mean_size": null}}}]}